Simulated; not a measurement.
{"material": "Pnnm NiSb₂(101) on Cmcm BaZnOS(110)", "family": "metals on semiconductors and insulators", "design": {"substrate": "BaZnOS", "film": "NiSb2", "fit": 1}, "method": "One abrupt interface between two stoichiometric slabs in vacuum, at 0 K, with the film strained to the substrate. Indices are on the axes of each space group's standard setting. Each crystal was relaxed beforehand in r²SCAN+rVV10 in VASP. The learned potential PET-MAD ranked its faces and endings, and with D3 chose the arrangement, and but for magnetic metals and some other magnets set the film's thinning and inner displacements and each slab's far face, which DFT holds as they are. r²SCAN+rVV10 in our DFT code (PAW, 480 eV, dipole correction) relaxed up to 6 Å on each side of the interface, and the same atoms of each slab alone, for up to three pairs of endings. The values are those of the pair with the highest work of separation less the cost of its two cuts, which is the potential's less what the bare slabs gain in DFT. Band edges are those of the unstrained bulk crystals in HSE06, plus any spin–orbit shift from r²SCAN in VASP, lined up by the atoms' potentials in each slab's middle, and followed to the interface along any field there.", "check_against_measurements": {"summary": "The barriers were compared with published measurements on 249 pairs, whatever face was measured and with a pair's two barriers related by its measured gap, and were 0.45 eV off for electrons and 0.53 for holes (root mean square), with the largest misses on wide gaps. Their differences between two substrates under one metal beat predicting none, though for electrons only narrowly without the gaps of over 5 eV, but those between two metals on one substrate didn't: they were 0.44 eV off against 0.38, though 70% of those measured at 0.2 eV or more had the right sign. The works were compared with those of 62 pairs, mostly from liquid drops on ceramics or glass and then raised by 28% (the median by which the solid metals' calculated surface energies exceed their liquids' measured surface tensions), and were 0.76 J/m² too high on average, most of all on nitrides, SiC and diamond, and their differences were worse than predicting none (1.04 against 0.54 J/m²). The dipole is unchecked. Where two metals' barriers were calculated to differ by 0.65 eV or more, the measured difference was typically a third of that, so a ranking of metals is the calculation's, and may not hold in real contacts. The 25 electron barriers that were calculated at 0.6 eV or less, with 1.5 eV or more for holes, were 0.5 eV too low on average. About a fifth of the library was added after this comparison: most of its magnets, ordered alloys and semimetals, every crystal of over 24 atoms, and those with Pr, Nd or a noble gas. Eleven electron barriers with those metals, seven of them Cr's, were then 0.77 eV off, or 0.43 without Cr on BN, which was 2.2 eV too low. Three more were stopped unfinished.", "properties": {"electron barrier": {"bar": "missed, with an error in a change of substrate of 0.63 eV, against a bar of 0.40 and 1.31 for predicting no change", "least_change_taken_as_resolved": "0.65 eV"}, "hole barrier": {"bar": "missed, with an error in a change of substrate of 0.80 eV, against a bar of 0.40 and 1.71 for predicting no change", "least_change_taken_as_resolved": "0.8 eV"}}, "failed": {"a barrier's change between two metals on one substrate": "an error of 0.44 eV, against a bar of 0.40 and 0.38 for predicting no change", "work of separation": "an error in a change of 1.04 J/m², against a bar of 0.45 and 0.54 for predicting no change"}}, "known_limit": "Against measurements of liquid metals on crystals with a gap, this method's works of separation did worse than predicting no change. They are those of ideal, clean faces, and can be many times the measured ones, above all on diamond, SiC and nitrides. Our DFT code often warns that a k-mesh, which is shifted off Γ, lacks the crystal's symmetry. For 107 bulk crystals with that warning, the HSE06 gaps were within 0.1 eV of VASP's. Its effect on the slabs is untested.", "warnings": ["Nothing tests how far the two crystals would react in time, or whether this interface could be grown. Other faces, endings or oxygen contents can give very different values."], "substrate": {"formula": "BaZnOS", "space_group": "Cmcm", "lattice_lengths_A": [3.932, 12.838, 6.094], "face": "(110)", "cells_in_the_ending": 1, "outer_planes_before_relaxing": "Zn, O₂ at 0.4 Å, Zn at 0.7 Å, S at 1.5 Å", "on_the_relaxed_bare_face": "each element's outermost atom lies at a depth of 0.0 Å for Zn, 0.4 Å for O, 1.1 Å for S and 1.5 Å for Ba", "hse06_gap_eV": 3.38, "r2scan_rvv10_gap_without_spin_orbit_coupling_eV": 2.62, "spin_orbit_coupling_included": true, "bare_ionisation_energy_eV": 5.3, "bare_electron_affinity_eV": 1.92}, "film": {"formula": "NiSb2", "space_group": "Pnnm", "lattice_lengths_A": [5.172, 6.294, 3.848], "face": "(101)", "cells_in_the_ending": 1, "outer_planes_before_relaxing": "Sb₂, Ni₂ at 0.7 Å, Sb₂ at 1.4 Å", "on_the_relaxed_bare_face": "each element's outermost atom lies at a depth of 0.0 Å for Sb and 0.7 Å for Ni", "note": "The lattice lengths are the unstrained crystal's, and the bare levels the strained film's.", "bare_work_function_eV": 4.75}, "fit": "1 cell of NiSb₂(101) on 1 of BaZnOS(110), with [010] along [001], in 40.9 Å² and 64 atoms; the film is strained by +4.1% and −3.2% in the plane and +0.2% along its normal", "values": {"electron_barrier_eV": 2.41, "hole_barrier_eV": 0.97, "work_of_separation_J_per_m2": 1.05, "shortest_distance_across_A": 2.0, "interface_dipole_eV": 0.42}, "standard_errors": {}, "definitions": {"electron_barrier_eV": "The substrate's conduction edge less the Fermi level.", "hole_barrier_eV": "The Fermi level less the substrate's valence edge.", "work_of_separation_J_per_m2": "The energy to part the interface into two relaxed slabs, with the film still strained.", "shortest_distance_across_A": "The shortest distance between an atom of the substrate and one of the film.", "interface_dipole_eV": "How far joining raises the film's levels against the substrate's, from where a common vacuum level puts them."}, "search": ["the learned potential PET-MAD, with D3's dispersion, relaxed 48 placings of 3 pairs of endings, and has a work of separation of 1.17 J/m² for this one", "BaZnOS ends, before relaxing and in one cell of its face, in Zn, O₂ at 0.4 Å, Zn at 0.7 Å, S at 1.5 Å", "NiSb₂ ends, before relaxing and in one cell of its face, in Sb₂, Ni₂ at 0.7 Å, Sb₂ at 1.4 Å"], "other_endings": ["in the same DFT with BaZnOS ending in Ba, S at 0.3 Å, Zn at 1.1 Å, O₂ at 1.5 Å, which ranks 0.35 J/m² behind: electron barrier 2.23 eV, hole barrier 1.14 eV, dipole +1.28 eV and work of separation 0.78 J/m², with a bare ionisation energy of 4.62 eV for BaZnOS and Sb–S nearest across (its joined cell's furthest atom, of Sb, moved 0.38 Å)", "in the same DFT with BaZnOS ending in S, Ba at 0.3 Å, Ba at 1.1 Å, S at 1.5 Å, which ranks 0.46 J/m² behind: electron barrier 1.61 eV, hole barrier 1.77 eV, dipole +1.41 eV and work of separation 0.59 J/m², with a bare ionisation energy of 5.11 eV for BaZnOS and Sb–S nearest across (its joined cell's furthest atom, of Sb, moved 0.50 Å)"], "bonding": "shortest distance across 2.00 Å (Sb–O, the film's atom first); contacts within 1.17 times their covalent radii and 0.7 Å of both atoms' shortest: Sb–O 2.4 per nm² at 2.00 Å, Ni–Zn 2.4 per nm² at 2.55 Å, Sb–Zn 4.9 per nm² at 2.89–2.90 Å", "structure": {"cell_A": [[6.094, 0.0, 0.0], [0.0, 6.713, 0.0], [0.0, 0.0, 43.2]], "symbols": "S Ba Ba S Zn O O Zn S Ba Ba S Zn O O Zn S Ba Ba S Zn O O Zn S Ba Ba S Zn O O Zn S Ba Ba S Zn O O Zn Sb Sb Ni Ni Sb Sb Sb Sb Ni Ni Sb Sb Sb Sb Ni Ni Sb Sb Sb Sb Ni Ni Sb Sb", "substrate_atoms": 40, "positions_from_the_learned_potential_A": [[1.52, 3.46, 6.61], [4.57, 2.95, 7.19], [1.52, 0.07, 7.86], [4.57, 6.02, 7.95], [1.52, 3.24, 8.87], [3.06, 2.08, 9.36], [6.07, 2.08, 9.36], [4.57, 0.82, 9.68], [1.52, 5.02, 10.43], [4.57, 3.99, 10.81], [1.52, 1.37, 11.58], [4.57, 0.29, 11.93], [1.52, 4.47, 12.7], [3.05, 3.26, 13.07], [0.0, 3.26, 13.07], [4.57, 2.05, 13.44], [1.52, 6.21, 14.22], [4.57, 5.15, 14.55], [1.52, 2.52, 15.35], [4.57, 1.46, 15.68], [1.52, 5.62, 16.46], [3.05, 4.41, 16.83], [0.0, 4.41, 16.83], [4.57, 3.2, 17.2], [1.52, 0.65, 17.98], [4.57, 6.3, 18.31], [1.52, 3.67, 19.11], [4.57, 2.61, 19.43], [1.52, 0.07, 20.24], [3.05, 5.56, 20.55], [0.01, 5.54, 20.52], [4.58, 4.37, 20.96], [1.51, 1.78, 21.81], [4.55, 0.77, 22.12], [1.55, 4.79, 22.79], [4.55, 3.68, 23.15], [1.33, 1.16, 24.09], [3.01, 6.7, 24.3], [6.08, 6.53, 23.99], [4.83, 5.3, 24.68], [6.07, 5.37, 36.59], [4.75, 2.01, 36.59], [3.95, 4.28, 35.82], [0.78, 0.93, 35.81], [1.64, 3.32, 35.4], [3.08, 6.67, 35.4], [6.08, 0.72, 33.5], [4.72, 4.07, 33.5], [3.86, 6.43, 32.9], [0.85, 3.07, 32.9], [1.66, 5.43, 32.23], [3.05, 2.08, 32.23], [6.09, 2.98, 30.49], [4.69, 6.32, 30.48], [3.89, 1.98, 29.79], [0.81, 5.32, 29.81], [1.65, 0.98, 29.27], [3.04, 4.34, 29.21], [0.04, 5.18, 27.3], [4.74, 1.95, 27.33], [3.86, 4.29, 26.81], [0.87, 0.92, 26.89], [1.74, 3.16, 26.06], [3.0, 6.58, 26.32]], "relaxed_positions_A": [[1.52, 3.46, 6.61], [4.57, 2.95, 7.19], [1.52, 0.07, 7.86], [4.57, 6.02, 7.95], [1.52, 3.24, 8.87], [3.06, 2.08, 9.36], [6.07, 2.08, 9.36], [4.57, 0.82, 9.68], [1.52, 5.02, 10.43], [4.57, 3.99, 10.81], [1.52, 1.37, 11.58], [4.57, 0.29, 11.93], [1.52, 4.47, 12.7], [3.05, 3.26, 13.07], [0.0, 3.26, 13.07], [4.57, 2.05, 13.44], [1.52, 6.21, 14.22], [4.57, 5.15, 14.55], [1.52, 2.52, 15.35], [4.57, 1.46, 15.68], [1.52, 5.62, 16.46], [3.05, 4.41, 16.83], [0.0, 4.41, 16.83], [4.57, 3.2, 17.2], [1.52, 0.65, 17.98], [4.57, 6.3, 18.31], [1.52, 3.67, 19.11], [4.57, 2.61, 19.43], [1.52, 0.06, 20.22], [3.05, 5.56, 20.58], [0.02, 5.54, 20.55], [4.59, 4.36, 20.96], [1.51, 1.79, 21.79], [4.55, 0.74, 22.11], [1.56, 4.79, 22.78], [4.56, 3.66, 23.16], [1.32, 1.16, 24.04], [2.98, 6.71, 24.31], [6.07, 6.52, 24.01], [4.87, 5.25, 24.7], [6.09, 5.41, 36.61], [4.77, 2.04, 36.61], [3.97, 4.31, 35.84], [0.8, 0.96, 35.84], [1.66, 3.35, 35.42], [3.1, 6.71, 35.42], [6.1, 0.75, 33.52], [4.74, 4.11, 33.52], [3.88, 6.46, 32.92], [0.87, 3.1, 32.92], [1.68, 5.47, 32.25], [3.07, 2.11, 32.25], [6.1, 3.03, 30.5], [4.7, 6.37, 30.5], [3.89, 2.03, 29.82], [0.82, 5.39, 29.83], [1.67, 1.06, 29.26], [3.05, 4.4, 29.21], [0.02, 5.18, 27.32], [4.71, 1.91, 27.34], [3.85, 4.27, 26.82], [0.85, 0.9, 26.89], [1.71, 3.14, 26.1], [2.99, 6.56, 26.3]], "largest_force_eV_per_A": 0.035}, "run_times": ["structure search with the learned potential PET-MAD and D3 (64 atoms): 234 s on 16 vCPUs (AMD EPYC).", "r²SCAN+rVV10 potentials and edges of a bulk crystal in our DFT code (8 atoms): 7 s on 16 vCPUs (Intel Xeon).", "HSE06 band edges of a bulk crystal in our DFT code (8 atoms): 10 s on 16 vCPUs (AMD EPYC).", "r²SCAN+rVV10 relaxation of a slab in our DFT code, 7 runs (24 to 64 atoms): 30 to 343 s each on 16 vCPUs (AMD EPYC, Intel Xeon).", "r²SCAN+rVV10 single point of a slab in our DFT code, 7 runs (24 to 64 atoms): 43 to 160 s each on 16 vCPUs (Intel Xeon)."]}